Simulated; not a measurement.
{"series": "Paramagnetic pairs with Mn on a site of Ga in wurtzite GaN, at the charge +1", "what_changes": "its partner (a small v is a vacancy)", "about": "These values are gathered from the members' own records, and the series may have further members that aren't given here. A pair of members is compared in the methods that have both. The methods disagree on it if two put it in opposite orders, each by more than any stated margin, and it's otherwise too close to tell if one is within that margin. Signs are counted likewise. A percentage is null where the mean size is within the margin. Agreement between methods doesn't show that they're right.", "quantities": [{"quantity": "the principal hyperfine coupling of ⁶⁹Ga, for the shell and along the axis where it's largest in HSE06, in MHz", "methods_and_checks": ["These are calculated by DFT in VASP, in HSE06, a dielectric-dependent PBE0, r²SCAN and PBEsol, all at HSE06's static structure, with no spin–orbit coupling. Even in the hybrids, a small isotropic part can be off by tens of per cent or more for that reason, as each record's tests on radicals show. Each cell has one k-point. For the same spin density a coupling goes as 1/S. Against measured couplings, HSE06's median error in size was 7% for nuclei other than transition-metal guests' own, which passed our check, and 39% for those, which missed it: d³ and d⁵ ions were too small, and the d⁷ and d⁸ ions of Co, Ni and Cu too large."], "members": [{"member": "Al_Ga, S = 3/2", "HSE06": 31.0, "DD-PBE0": 31.4, "r²SCAN": 35.6, "PBEsol": 37.0}, {"member": "As_N, S = 3/2", "HSE06": 32.7, "DD-PBE0": 33.1, "r²SCAN": 37.5, "PBEsol": 40.1}, {"member": "B_Ga, S = 3/2", "HSE06": 30.2, "DD-PBE0": 30.2, "r²SCAN": 33.3, "PBEsol": 34.4}, {"member": "Be_Ga, S = 1", "HSE06": 40.0, "DD-PBE0": 37.9, "r²SCAN": 42.1, "PBEsol": 39.6}, {"member": "Be_i, S = 5/2", "HSE06": 14.5, "DD-PBE0": 15.6, "r²SCAN": 17.7, "PBEsol": 20.2}, {"member": "Ca_Ga, S = 1", "HSE06": 31.0, "DD-PBE0": 30.1, "r²SCAN": 33.8, "PBEsol": 34.9}, {"member": "Cd_Ga, S = 1", "HSE06": 31.7, "DD-PBE0": 29.7, "r²SCAN": 33.3, "PBEsol": 31.3}, {"member": "F_N, S = 5/2", "HSE06": 12.3, "DD-PBE0": 13.2, "r²SCAN": 14.8, "PBEsol": 16.7}, {"member": "F_i, S = 1", "note": "has opposed spins", "HSE06": 38.3, "DD-PBE0": 33.2, "r²SCAN": 32.8, "PBEsol": 24.6}, {"member": "Ge_Ga, S = 2", "HSE06": 20.2, "DD-PBE0": 20.8, "r²SCAN": 23.9, "PBEsol": 24.1}, {"member": "H_i, S = 2", "HSE06": 23.5, "DD-PBE0": 24.5, "r²SCAN": 28.4, "PBEsol": 30.3}, {"member": "In_Ga, S = 3/2", "HSE06": 30.0, "DD-PBE0": 30.3, "r²SCAN": 35.4, "PBEsol": 34.8}, {"member": "Li_Ga, S = 1/2", "note": "another state is close; has opposed spins", "HSE06": 99.8}, {"member": "Li_i, S = 2", "HSE06": 24.8, "DD-PBE0": 26.2, "r²SCAN": 30.6, "PBEsol": 32.9}, {"member": "Mg_Ga, S = 1", "HSE06": 31.4, "DD-PBE0": 29.6, "r²SCAN": 32.6, "PBEsol": 30.9}, {"member": "N_i, S = 2", "note": "another state is lower", "HSE06": 27.6, "DD-PBE0": 27.0, "r²SCAN": 28.2, "PBEsol": 26.5}, {"member": "O_N, S = 2", "HSE06": 19.2, "DD-PBE0": 19.6, "r²SCAN": 22.6, "PBEsol": 22.7}, {"member": "P_N, S = 3/2", "HSE06": 32.2, "DD-PBE0": 32.7, "r²SCAN": 37.0, "PBEsol": 39.8}, {"member": "S_N, S = 2", "HSE06": 19.5, "DD-PBE0": 20.6, "r²SCAN": 23.6, "PBEsol": 25.3}, {"member": "Sc_Ga, S = 3/2", "HSE06": 31.9, "DD-PBE0": 32.6, "r²SCAN": 36.7, "PBEsol": 38.0}, {"member": "Si_Ga, S = 2", "HSE06": 19.1, "DD-PBE0": 19.8, "r²SCAN": 22.9, "PBEsol": 23.7}, {"member": "Sn_Ga, S = 2", "HSE06": 19.6, "DD-PBE0": 20.8, "r²SCAN": 23.9, "PBEsol": 26.0}, {"member": "Zn_Ga, S = 1", "HSE06": 32.9, "DD-PBE0": 30.9, "r²SCAN": 34.2, "PBEsol": 32.1}, {"member": "v_Ga, S = 2", "note": "another state is close", "HSE06": -26.2, "DD-PBE0": -24.9, "r²SCAN": -26.3, "PBEsol": -21.3}, {"member": "v_N, S = 2", "HSE06": 21.4, "DD-PBE0": 22.0, "r²SCAN": 25.2, "PBEsol": 25.2}]}, {"quantity": "the principal hyperfine coupling of ¹⁴N, for the shell and along the axis where it's largest in HSE06, in MHz", "methods_and_checks": ["These are calculated by DFT in VASP, in HSE06, a dielectric-dependent PBE0, r²SCAN and PBEsol, all at HSE06's static structure, with no spin–orbit coupling. Even in the hybrids, a small isotropic part can be off by tens of per cent or more for that reason, as each record's tests on radicals show. Each cell has one k-point. For the same spin density a coupling goes as 1/S. Against measured couplings, HSE06's median error in size was 7% for nuclei other than transition-metal guests' own, which passed our check, and 39% for those, which missed it: d³ and d⁵ ions were too small, and the d⁷ and d⁸ ions of Co, Ni and Cu too large."], "members": [{"member": "Al_Ga, S = 3/2", "HSE06": -8.98, "DD-PBE0": -7.48, "r²SCAN": -5.66, "PBEsol": -4.71}, {"member": "As_N, S = 3/2", "HSE06": -10.6, "DD-PBE0": -8.94, "r²SCAN": -6.66, "PBEsol": -5.49}, {"member": "B_Ga, S = 3/2", "HSE06": -9.12, "DD-PBE0": -7.58, "r²SCAN": -5.73, "PBEsol": -4.77}, {"member": "Be_Ga, S = 1", "HSE06": -8.1, "DD-PBE0": -6.46, "r²SCAN": -4.38, "PBEsol": -3.82}, {"member": "Be_i, S = 5/2", "HSE06": 3.74, "DD-PBE0": 3.88, "r²SCAN": 5.0, "PBEsol": 4.32}, {"member": "Ca_Ga, S = 1", "HSE06": -8.03, "DD-PBE0": -6.48, "r²SCAN": -4.38, "PBEsol": -3.96}, {"member": "Cd_Ga, S = 1", "HSE06": -8.34, "DD-PBE0": -6.86, "r²SCAN": -4.83, "PBEsol": -4.41}, {"member": "F_N, S = 5/2", "HSE06": 1.28, "DD-PBE0": 1.38, "r²SCAN": 2.4, "PBEsol": 1.51}, {"member": "F_i, S = 1", "note": "has opposed spins", "HSE06": -15.1, "DD-PBE0": -11.4, "r²SCAN": -8.89, "PBEsol": -4.94}, {"member": "Ge_Ga, S = 2", "HSE06": -7.32, "DD-PBE0": -6.44, "r²SCAN": -5.49, "PBEsol": -4.41}, {"member": "H_i, S = 2", "HSE06": 8.28, "DD-PBE0": 8.54, "r²SCAN": 9.94, "PBEsol": 9.59}, {"member": "In_Ga, S = 3/2", "HSE06": -8.21, "DD-PBE0": -6.67, "r²SCAN": -5.21, "PBEsol": -3.61}, {"member": "Li_Ga, S = 1/2", "note": "another state is close; has opposed spins", "HSE06": -101.0}, {"member": "Li_i, S = 2", "HSE06": 6.49, "DD-PBE0": 6.64, "r²SCAN": 7.98, "PBEsol": 6.94}, {"member": "Mg_Ga, S = 1", "HSE06": -8.26, "DD-PBE0": -6.79, "r²SCAN": -4.75, "PBEsol": -4.36}, {"member": "N_i, S = 2", "note": "another state is lower", "HSE06": 16.6, "DD-PBE0": 15.2, "r²SCAN": 17.9, "PBEsol": 11.0}, {"member": "O_N, S = 2", "HSE06": -6.73, "DD-PBE0": -5.89, "r²SCAN": -4.87, "PBEsol": -4.03}, {"member": "P_N, S = 3/2", "HSE06": -10.0, "DD-PBE0": -8.42, "r²SCAN": -6.12, "PBEsol": -5.24}, {"member": "S_N, S = 2", "HSE06": 4.18, "DD-PBE0": 4.38, "r²SCAN": 5.1, "PBEsol": 5.41}, {"member": "Sc_Ga, S = 3/2", "HSE06": 11.0, "DD-PBE0": 11.0, "r²SCAN": 12.4, "PBEsol": 9.7}, {"member": "Si_Ga, S = 2", "HSE06": -5.1, "DD-PBE0": -4.35, "r²SCAN": -3.31, "PBEsol": -2.67}, {"member": "Sn_Ga, S = 2", "HSE06": 6.82, "DD-PBE0": 6.91, "r²SCAN": 8.32, "PBEsol": 7.04}, {"member": "Zn_Ga, S = 1", "HSE06": -8.29, "DD-PBE0": -6.7, "r²SCAN": -4.79, "PBEsol": -4.08}, {"member": "v_Ga, S = 2", "note": "another state is close", "HSE06": 28.2, "DD-PBE0": 26.6, "r²SCAN": 32.5, "PBEsol": 20.5}, {"member": "v_N, S = 2", "HSE06": -6.96, "DD-PBE0": -6.06, "r²SCAN": -4.98, "PBEsol": -3.97}]}]}